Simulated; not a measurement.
{"series": "Ordered monolayers: R = 1H,1H,2H,2H-perfluorohexyl; bare Ag(111); 2.32 molecules per nm²", "what_changes": "the head", "about": "These values are gathered from the members' own records, and the series may have further members that aren't given here. A pair of members is compared in the methods that have both. The methods disagree on it if two put it in opposite orders, each by more than any stated margin, and it's otherwise too close to tell if one is within that margin. Signs are counted likewise. A percentage is null where the mean size is within the margin. Agreement between methods doesn't show that they're right.", "quantities": [{"quantity": "the energy of the equation, per molecule, in eV", "methods_and_checks": ["Plane-wave PAW DFT in VASP 6.6.1, at 0 K with no vibrations. rev-vdW-DF2 relaxed the structures, and r²SCAN+rVV10, optB88-vdW and BEEF-vdW are single points on those. These calculations missed our marks against measured monolayers, as their changes of work function are off by 69 to 87%, mostly too negative, and their energies are unchecked. A second, harder search of 55 random layers found a packing over 0.1 eV lower for 3 of them, by up to 0.3 eV (16%). It moved their changes of work function, which depend strongly on the packing, by about 0.14 eV (12%) on average, and by up to 1.6 eV."], "members": [{"member": "R–COOH → RCOO* + ½ H₂", "rev-vdW-DF2": -0.62, "r²SCAN+rVV10": -1.0, "optB88-vdW": -1.02, "BEEF-vdW": -0.46}, {"member": "R–PO(OH)₂ → RPO₃H* + ½ H₂", "rev-vdW-DF2": -1.43, "r²SCAN+rVV10": -1.79, "optB88-vdW": -1.8, "BEEF-vdW": -1.19}, {"member": "R–SH → RS* + ½ H₂", "rev-vdW-DF2": -1.14, "r²SCAN+rVV10": -1.43, "optB88-vdW": -1.42, "BEEF-vdW": -0.8}], "agreement": {"margin": 0.1, "all methods": {"on_each_member's_sign": {"agree": 3, "disagree": 0}, "on_each_pair's_order": {"agree": 3, "disagree": 0}}, "r²SCAN+rVV10 against rev-vdW-DF2": {"on_each_member's_sign": {"agree": 3, "disagree": 0}, "on_each_pair's_order": {"agree": 3, "disagree": 0}, "mean_difference": -0.343, "mean_absolute_difference_as_percent_of_the_mean_size": 32.3, "mean_absolute_difference_in_changes_between_members_as_percent_of_their_mean_size": 11.1}, "optB88-vdW against rev-vdW-DF2": {"on_each_member's_sign": {"agree": 3, "disagree": 0}, "on_each_pair's_order": {"agree": 3, "disagree": 0}, "mean_difference": -0.35, "mean_absolute_difference_as_percent_of_the_mean_size": 32.9, "mean_absolute_difference_in_changes_between_members_as_percent_of_their_mean_size": 14.8}, "BEEF-vdW against rev-vdW-DF2": {"on_each_member's_sign": {"agree": 3, "disagree": 0}, "on_each_pair's_order": {"agree": 3, "disagree": 0}, "mean_difference": 0.247, "mean_absolute_difference_as_percent_of_the_mean_size": 23.2, "mean_absolute_difference_in_changes_between_members_as_percent_of_their_mean_size": 22.2}}}, {"quantity": "the change of work function, in eV", "methods_and_checks": ["Plane-wave PAW DFT in VASP 6.6.1, at 0 K with no vibrations. rev-vdW-DF2 relaxed the structures, and r²SCAN+rVV10, optB88-vdW and BEEF-vdW are single points on those. These calculations missed our marks against measured monolayers, as their changes of work function are off by 69 to 87%, mostly too negative, and their energies are unchecked. A second, harder search of 55 random layers found a packing over 0.1 eV lower for 3 of them, by up to 0.3 eV (16%). It moved their changes of work function, which depend strongly on the packing, by about 0.14 eV (12%) on average, and by up to 1.6 eV."], "members": [{"member": "R–COOH → RCOO* + ½ H₂", "rev-vdW-DF2": -0.44, "r²SCAN+rVV10": -0.42, "optB88-vdW": -0.43, "BEEF-vdW": -0.31}, {"member": "R–PO(OH)₂ → RPO₃H* + ½ H₂", "rev-vdW-DF2": 0.75, "r²SCAN+rVV10": 0.78, "optB88-vdW": 0.78, "BEEF-vdW": 0.89}, {"member": "R–SH → RS* + ½ H₂", "rev-vdW-DF2": 0.24, "r²SCAN+rVV10": 0.29, "optB88-vdW": 0.26, "BEEF-vdW": 0.39}], "agreement": {"margin": 0.3, "all methods": {"on_each_member's_sign": {"agree": 2, "disagree": 0, "too_close_to_tell": 1}, "on_each_pair's_order": {"agree": 3, "disagree": 0}}, "r²SCAN+rVV10 against rev-vdW-DF2": {"on_each_member's_sign": {"agree": 2, "disagree": 0, "too_close_to_tell": 1}, "on_each_pair's_order": {"agree": 3, "disagree": 0}, "mean_difference": 0.0333, "mean_absolute_difference_as_percent_of_the_mean_size": 7.0, "mean_absolute_difference_in_changes_between_members_as_percent_of_their_mean_size": 2.5}, "optB88-vdW against rev-vdW-DF2": {"on_each_member's_sign": {"agree": 2, "disagree": 0, "too_close_to_tell": 1}, "on_each_pair's_order": {"agree": 3, "disagree": 0}, "mean_difference": 0.02, "mean_absolute_difference_as_percent_of_the_mean_size": 4.2, "mean_absolute_difference_in_changes_between_members_as_percent_of_their_mean_size": 1.7}, "BEEF-vdW against rev-vdW-DF2": {"on_each_member's_sign": {"agree": 2, "disagree": 0, "too_close_to_tell": 1}, "on_each_pair's_order": {"agree": 3, "disagree": 0}, "mean_difference": 0.14, "mean_absolute_difference_as_percent_of_the_mean_size": 29.4, "mean_absolute_difference_in_changes_between_members_as_percent_of_their_mean_size": 1.7}}}]}